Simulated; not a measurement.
{"title": "Ordered monolayers of R–PO(OH)₂ (R = butyl) on bare Cu(111)", "method": "Plane-wave PAW DFT in VASP 6.6.1, at 0 K with no vibrations. rev-vdW-DF2 relaxed the structures, and r²SCAN+rVV10, optB88-vdW and BEEF-vdW are single points on those. The three vdW-DFs use VASP's recommended PAW datasets at 500 eV, and r²SCAN+rVV10 harder ones at 600 eV. The single points have real-space projectors, a dipole correction and on a metal a finer mesh of k-points than the relaxations. Smearing is Gaussian, of 0.15 eV on a metal and otherwise 0.03, and energies are extrapolated to none. At each density, rigid molecules with extended chains were packed from random starts, the learned potential PET-MAD-S with D3 relaxed and varied the best of those, and DFT relaxed the lowest few. The free molecule is the lowest of up to four conformers, with its chain extended. Where a layer seemed to lie too high it had a further start, which was built from a like layer with another tail or on a like face, or came from a longer search on the potential.", "known_errors": "This kind of calculation missed our marks against measured monolayers, each of which was compared at its measured density, or else at the one with the lowest energy per molecule. For 33 layers the change of work function was off by 0.5 to 0.6 eV (69 to 87%, by the functional), mostly too negative, which is about as poor as guessing one value. Only 8 of those were measured from a clean face, and there rev-vdW-DF2 was off by 0.4 eV (56%). The tilts of 22 were off by 23° (109%), mostly too large. The thicknesses of 13 were off by 18%, and the densities of 18 by 19%, both mostly too small. The energies are unchecked. A second, harder search of 55 random layers found a packing over 0.1 eV lower for 3 of them, by up to 0.3 eV (16%). It moved their changes of work function, which depend strongly on the packing, by about 0.14 eV (12%) on average, and by up to 1.6 eV. Finer k-points moved 16 layers' energies by at most 0.02 eV (0.3% on average). The layer is a perfect crystal with at most three molecules in its cell, on a flat face. So small a cell can space the heads unevenly, which overstates a layer's crowding. A real layer has disordered chains, domains and pinholes, and may rebuild the face, as thiolates do on Cu, Ag and Au by binding adatoms. The search started from the stated form of the head, with acidic protons free to move, so another form may be lower. No barrier to forming the layer, or to its falling apart, was calculated. The energies leave out the entropy that a gas loses on binding, and any solvent, so they don't by themselves say which density forms. ", "face": {"name": "bare Cu(111)", "made": "The slab was cut from the bulk crystal, with 4 atomic layers. The lowest 2 are held at the bulk's places. It keeps the lattice constants of r²SCAN+rVV10, and was relaxed again in each layer's own cell."}, "molecule": {"formula": "C₄H₁₁O₃P", "smiles": "OP(=O)(O)CCCC", "R": "butyl"}, "equation": "R–PO(OH)₂ → RPO₃* + H₂", "notation": "* marks what is on the face, and a negative energy is downhill from the clean face and the gas. A tilt is from the face's normal, and the thickness runs from the clean face's highest atom to each molecule's highest, both other than H, and is averaged over the cell's molecules. The change of work function is that of the vacuum level over the face, against that under the slab.", "layers": [{"molecules_per_nm²": 5.21, "area_per_molecule_Å²": 19.2, "molecules_in_the_cell": 2, "k_points": "5×10", "energy_of_the_equation_per_molecule_eV": {"rev-vdW-DF2": -0.68, "r²SCAN+rVV10": -1.04, "optB88-vdW": -1.04, "BEEF-vdW": -0.09}, "energy_per_area_in_rev-vdW-DF2_eV_per_nm²": -3.5, "change_of_work_function_eV": {"rev-vdW-DF2": -0.55, "r²SCAN+rVV10": -0.56, "optB88-vdW": -0.46, "BEEF-vdW": -0.32}, "work_function_of_the_clean_slab_eV": {"rev-vdW-DF2": 5.07, "r²SCAN+rVV10": 4.95, "optB88-vdW": 5.08, "BEEF-vdW": 4.99}, "tilt_of_each_tail_degrees": [21, 36], "thickness_Å": 7.3, "gauche_bonds_within_the_cell's_tails": 0, "each_molecule's_bonds_to_the_face_Å": ["O–Cu 1.87, O–Cu 1.98, O–Cu 2.04, O–Cu 2.06", "O–Cu 1.89, O–Cu 1.96, O–Cu 1.98, O–Cu 2.01, O–Cu 2.08, O–Cu 2.38"], "packings_relaxed_with_the_potential": 80, "DFT's_other_packings_above_it_eV_per_molecule": [0.17, 0.22, 0.27, 0.41], "doubts": ["Some of these results are doubtful; see the notes after them."], "notes_on_the_results": {"doubts": ["The molecules have pulled 1 Cu a cell out of the face, so they may go on to etch it."]}}, {"molecules_per_nm²": 4.55, "area_per_molecule_Å²": 22.0, "molecules_in_the_cell": 1, "k_points": "9×9", "energy_of_the_equation_per_molecule_eV": {"rev-vdW-DF2": -0.87, "r²SCAN+rVV10": -1.19, "optB88-vdW": -1.2, "BEEF-vdW": -0.45}, "energy_per_area_in_rev-vdW-DF2_eV_per_nm²": -4.0, "change_of_work_function_eV": {"rev-vdW-DF2": -1.17, "r²SCAN+rVV10": -1.17, "optB88-vdW": -1.14, "BEEF-vdW": -0.94}, "work_function_of_the_clean_slab_eV": {"rev-vdW-DF2": 5.08, "r²SCAN+rVV10": 4.96, "optB88-vdW": 5.08, "BEEF-vdW": 4.98}, "tilt_of_each_tail_degrees": [41], "thickness_Å": 7.0, "gauche_bonds_within_the_cell's_tails": 0, "each_molecule's_bonds_to_the_face_Å": ["O–Cu 2.04, O–Cu 2.06, O–Cu 2.08, O–Cu 2.13, O–Cu 2.14, O–Cu 2.16"], "packings_relaxed_with_the_potential": 73, "DFT's_other_packings_above_it_eV_per_molecule": [0.11, 0.11]}, {"molecules_per_nm²": 3.64, "area_per_molecule_Å²": 27.4, "molecules_in_the_cell": 1, "k_points": "7×10", "energy_of_the_equation_per_molecule_eV": {"rev-vdW-DF2": -0.54, "r²SCAN+rVV10": -0.88, "optB88-vdW": -0.8, "BEEF-vdW": -0.04}, "energy_per_area_in_rev-vdW-DF2_eV_per_nm²": -2.0, "change_of_work_function_eV": {"rev-vdW-DF2": -0.73, "r²SCAN+rVV10": -0.73, "optB88-vdW": -0.67, "BEEF-vdW": -0.53}, "work_function_of_the_clean_slab_eV": {"rev-vdW-DF2": 5.07, "r²SCAN+rVV10": 4.95, "optB88-vdW": 5.08, "BEEF-vdW": 4.99}, "tilt_of_each_tail_degrees": [56], "thickness_Å": 5.9, "gauche_bonds_within_the_cell's_tails": 0, "each_molecule's_bonds_to_the_face_Å": ["O–Cu 1.98, O–Cu 2.06, O–Cu 2.08, O–Cu 2.09, O–Cu 2.23"], "packings_relaxed_with_the_potential": 70, "DFT's_other_packings_above_it_eV_per_molecule": [0.07, 0.15]}], "between_the_densities": {"molecules_per_nm²_with_the_lowest_energy_per_molecule": {"rev-vdW-DF2": 4.55, "r²SCAN+rVV10": 4.55, "optB88-vdW": 4.55, "BEEF-vdW": 4.55}, "one_density_is_within_0.05_eV_of_the_lowest_in_every_method": true, "energy_of_each_added_molecule_eV": {"from 3.64 to 4.55 per nm²": {"rev-vdW-DF2": -2.2, "r²SCAN+rVV10": -2.4, "optB88-vdW": -2.8, "BEEF-vdW": -2.1}, "from 4.55 to 5.21 per nm²": {"rev-vdW-DF2": 0.7, "r²SCAN+rVV10": -0.1, "optB88-vdW": 0.1, "BEEF-vdW": 2.4}}, "note": "An added molecule's energy is a small difference between two layers, which magnifies their errors several times."}, "structure_of_one_layer": {"molecules_per_nm²": 4.55, "cell_Å": [[5.035, 0.0, 0.0], [2.518, 4.36, 0.0], [0.0, 0.0, 36.0]], "atoms_Å": ["Cu 3.78 3.63 1.00 held", "Cu 5.04 2.91 3.06 held", "Cu 6.29 2.18 5.12", "Cu 2.49 1.38 7.16", "Cu 2.52 1.45 1.00 held", "Cu 3.78 0.73 3.06 held", "Cu 5.06 0.01 5.17", "Cu 3.78 3.62 7.94", "Cu 6.29 3.63 1.00 held", "Cu 2.52 2.91 3.06 held", "Cu 3.75 2.20 5.18", "Cu 4.98 1.49 7.18", "Cu 5.04 1.45 1.00 held", "Cu 1.26 0.73 3.06 held", "Cu 2.51 -0.03 5.16", "Cu 6.35 3.64 7.14", "O 7.03 0.89 9.09", "P 6.30 2.17 9.59", "O 4.81 2.16 9.14", "O 7.02 3.45 9.06", "C 6.41 2.22 11.39", "C 5.88 3.51 12.02", "C 6.26 3.61 13.50", "C 5.77 4.89 14.17", "H 7.49 2.10 11.61", "H 5.90 1.32 11.78", "H 4.78 3.55 11.90", "H 6.28 4.37 11.46", "H 5.85 2.73 14.04", "H 7.36 3.54 13.59", "H 6.18 5.78 13.66", "H 6.08 4.94 15.22", "H 4.67 4.97 14.13"]}, "run_times": ["rev-vdW-DF2 relaxation of a molecule in VASP, with the learned potential PET-MAD-S choosing the steps, 4 runs (19 atoms): 325 to 1,616 s each on 32 vCPUs (AMD EPYC).", "single points of a molecule in VASP, in rev-vdW-DF2, optB88-vdW, BEEF-vdW (19 atoms): 177 s on 32 vCPUs (Intel Xeon).", "single points of a molecule in VASP, in r²SCAN+rVV10 (19 atoms): 283 s on 32 vCPUs (AMD EPYC).", "rev-vdW-DF2 relaxation of a molecule in VASP, with the learned potential PET-MAD-S choosing the steps (2 atoms): 160 s on 8 vCPUs (AMD EPYC).", "single points of a molecule in VASP, in rev-vdW-DF2, optB88-vdW, BEEF-vdW (2 atoms): 206 s on 8 vCPUs (AMD EPYC).", "single points of a molecule in VASP, in r²SCAN+rVV10 (2 atoms): 183 s on 8 vCPUs (AMD EPYC).", "search over packings with the learned potential PET-MAD-S and D3, 2 runs (62 atoms): 345 to 448 s each on 32 vCPUs (AMD EPYC, Intel Xeon).", "rev-vdW-DF2 relaxation in VASP, with the learned potential PET-MAD-S choosing the steps, 5 runs (62 atoms): 1,520 to 3,870 s each on 32 vCPUs (AMD EPYC).", "rev-vdW-DF2 relaxation in VASP, with the learned potential PET-MAD-S choosing the steps, 12 runs (16 to 37 atoms): 698 to 5,142 s each on 16 vCPUs (AMD EPYC, Intel Xeon).", "single points in VASP, in rev-vdW-DF2, optB88-vdW, BEEF-vdW (62 atoms): 2,433 s on 32 vCPUs (AMD EPYC).", "single points in VASP, in r²SCAN+rVV10, 6 runs (16 to 62 atoms): 846 to 2,984 s each on 32 vCPUs (AMD EPYC).", "single points in VASP, in rev-vdW-DF2, with spin (62 atoms): 1,159 s on 32 vCPUs (AMD EPYC).", "single points in VASP, in rev-vdW-DF2, optB88-vdW, BEEF-vdW, 5 runs (16 to 37 atoms): 1,594 to 4,266 s each on 16 vCPUs (AMD EPYC).", "search over packings with the learned potential PET-MAD-S and D3, 2 runs (33 to 37 atoms): 182 to 183 s each on 16 vCPUs (AMD EPYC).", "single points in VASP, in rev-vdW-DF2, with spin, 2 runs (33 to 37 atoms): 912 to 1,213 s each on 16 vCPUs (Intel Xeon)."]}